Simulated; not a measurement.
{"film": "amorphous SnO₂", "defect": "an oxygen vacancy", "series": "Oxygen vacancies in amorphous SnO₂, from site to site", "method": "Plane-wave PAW DFT in our DFT code, at the one k-point (¼, ¼, ¼) and at the film's own fixed lattice. r²SCAN found the structures, with the middle of a smooth cutoff at 330 eV in the searches and then at 540 eV. HSE06, DD-PBE0 and HISS are single points at those structures, at 510 eV. DD-PBE0 has 1/ε∞ = 0.259 of exact exchange, by the film's calculated ε∞, and HISS is a double range-separated hybrid. An even number of electrons was relaxed without spin, and then tested for a lower magnetic state in r²SCAN, but in the hybrids only at saddles with a narrow gap. \"HSE06, relaxed\" is no single point, but has each structure converged again in HSE06. At each charge DFT relaxed starting structures about the site, and for a full shell that stayed there a learned potential proposed more. The lowest form at the site was taken, which needn't be the lowest in the cell. Where hops were searched, it then settled, step by step, into any lower minimum that it reaches with its electrons kept, either over less than 0.2 eV or, if that minimum is no hop away, by a way no higher than its lowest hop. Values are for the settled form unless they say otherwise. A vacancy lies at that O site of the perfect film which is left over when all O are matched to those by the least movement, so it can move while trapped electrons stay on some of the same metals. An ionised one often settles at another site, and its main level then includes that move. Annealing, which wasn't done, would let an ionised one find lower sites and the glass close up further about it, and so raise its levels. Where no other start held two electrons, some moved metals or an O by 1 to 3 Å to make room for them, and how fast such a form arises is unknown. A hop moves an O or H by over 1.5 Å to another site, or changes what an H is bonded to. It keeps any trapped electrons at every minimum and saddle on its way, and in r²SCAN has a barrier back of at least 0.15 eV. Its barrier is r²SCAN's highest saddle over the start, with no zero-point energy or correction for images. Where it has several, those within 0.1 eV of that one were tested too, and some lower ones, as where its prefactor is large. Its rate adds the waiting time over any of them that lengthens the wait by a quarter or more in some method. An untested one may still be the slowest. A rate is along that one way, and counts no time in any minimum but the start. A hop's end may fall further. A single hop may be undone, so these aren't the activation energies of diffusion. Climbing-image nudged elastic bands (NEBs) ran towards the likeliest neighbouring minima. A saddle was sought at each hump, and any that converged was relaxed down both sides, until saddles, or NEBs with no hump, joined the two ends, or a few rounds had run. The lowest hops found are given, with each sort of end in turn. Rates are from harmonic transition-state theory with quantum modes and no thermal expansion, times Skodje and Truhlar's tunnelling factor for a parabolic barrier. A prefactor is one saddle's rate divided by exp(−barrier/kT), so it includes the zero-point energy, which the barrier leaves out. Every method's rate has r²SCAN's prefactor, in which any other mode within 15 cm⁻¹ of zero counts as 15. The modes are the whole cell's, at the lower cutoff. Structures and charges are r²SCAN's. A metal counts as bonded to O and to H within 2.6 and 2.35 Å for Sn. A bond to O is broken or made if it passes that by 0.15 Å on both sides. Coordinates are in Å from the O, the vacant site, the H or the middle of two H.", "film's_making": "The film is modelled by 6 cubic and periodic cells of 156 atoms, with no surface and no hydrogen of their own. They're fully oxidised (Sn at +4), so no cation dopes them, and they have no carriers. A learned potential cooled each from a melt, at 30 K/ps from 1,900 to 700 K, at no pressure. r²SCAN relaxed the cells to zero pressure, though a cube keeps a shear stress, mostly of 1 to 2 GPa, and aged them: it put a vacancy (neutral, and +2) or a proton at each O, or a hydride beside each metal atom, relaxed, undid that and relaxed again, and kept forms that were over 0.04 eV lower with no O–O or metal–metal bond. A wider search can still find lower ones. A sputtered or ALD film isn't made so, and its structure may differ.", "known_errors": "A random sample of defects was repeated, across some tens of amorphous oxides of In or Sn with various other cations. At the same structures, 55 r²SCAN barriers differed in VASP by 0.04 eV (root mean square; 5% of their mean). Against the RPA at the same structures, 227 barriers differed by 14% of their mean in r²SCAN, 8% in HSE06, 7% in DD-PBE0 and 18% in HISS (root mean squares). On average r²SCAN's were 7% lower, and HISS's 7% higher. The following tests are of the same methods in amorphous In–Ga–Zn oxides, and not in this film. At 34 sites r²SCAN's search was repeated with twice the effort and another seed. Of their 50 lowest barriers, 37 stayed within 0.05 eV. The rest moved by a median of 24%, and three several-fold, mostly as the defect began in another form. At the full cutoff and with opposite finite differences, 12 hops' r²SCAN prefactors moved by 0.08 of a decade (root mean square; 20%), but the harmonic approximation itself wasn't tested. Converged again in cells eight times as large, in r²SCAN at the lower cutoff, 61 barriers moved by 0.10 eV (root mean square; 12% of their mean), and most where the defect rearranges the film widely. Nine more had saddles whose filled level lay over r²SCAN's conduction edge or within 0.3 eV of it, and at least four of those ionised. Even with their electrons kept at the defect, the nine fell by 25% on average (17% in HSE06 at those structures), and two by over 75%. ", "lab_check": "Nothing that this method gives for defects in this film has been checked against measurements. Against six measured amorphous oxides with Sn or Mg, HSE06's gaps were on average 31% too narrow, and HISS's and DD-PBE0's 12 and 15% off (root mean squares). What follows is of the same method in oxides of In, Ga and Zn alone. We found no measured barrier or rate that is known to be this defect's, so these values are unchecked. Models of films' anneals and transistors' drift that were built on like calculations have missed their tests against measurements.", "cell": {"atoms": "Sn52 O104", "side_Å": 12.71, "film's_density_g/cm³": 6.41}, "site": "cell 3, site 96 (Sn2), an O that was chosen at random, apart from its cell's others", "charges": [{"charge": "+2", "start": {"vacant_O_site_in_the_perfect_film,_which_isn't_the_chosen_one": {"its_metals_(and_how_many_O_each_has)": "Sn at 2.03 Å (6 O), Sn at 2.22 Å (6 O), Sn at 2.28 Å (6 O), Sn at 2.50 Å (6 O)", "Bader_charge_e": -1.29, "electron's_potential_energy_over_the_mean_at_O_eV": -0.17}}, "search": "20 relaxations at neighbouring places, 30 NEBs and 37 saddles", "hops": [{"hop": "the vacancy moves", "saddles_on_the_way": 2, "at_the_highest": "a rearrangement on the way", "film's_change": {"furthest_move": "O by 1.56 Å", "move_over_0.5_Å": "3 O and 1 Sn", "bonds_broken": "2 Sn–O", "bonds_made": "3 Sn–O"}, "saddle": {"its_unstable_mode_moves_most": "O", "moving_O's_metals": "Sn at 1.94 Å (6 O), Sn at 1.95 Å (6 O)", "atoms_within_3.5_Å_of_the_moving_O_xyz": "O 0.00 0.00 0.00; Sn 0.16 -1.43 1.31; Sn -0.09 1.88 -0.52; O 1.51 -2.14 -0.17; O -0.96 1.12 -2.21; O 0.94 0.59 2.42; O 0.72 -1.08 -2.49; Sn 2.33 -0.31 -1.58; O 1.72 1.52 -1.66; O -1.64 -2.32 0.63; O -3.03 0.92 -0.12; O -1.11 -1.13 2.91; Sn -3.17 -1.06 0.24; O -1.37 3.03 0.48; O 1.57 2.93 0.53; O -2.79 -1.04 -1.80", "imaginary_wavenumber_cm⁻¹": 125}, "end": {"metals_about_the_emptied_site": "Sn3"}, "end_over_the_start_eV": {"r²SCAN": 0.11, "HSE06": -0.05, "DD-PBE0": -0.06, "HISS": -0.23}, "barrier_eV": {"r²SCAN": 0.32, "HSE06": 0.16, "DD-PBE0": 0.15, "HISS": -0.02, "HSE06, relaxed": 0.15}, "barrier's_range_across_methods": {"eV": 0.34, "percent_of_their_mean": 225}, "zero-point_change_eV": 0.05, "other_saddles_that_slow_it": [{"over_r²SCAN's_highest_eV": {"r²SCAN": -0.08, "HSE06": 0.0, "DD-PBE0": 0.0, "HISS": 0.1}, "imaginary_wavenumber_cm⁻¹": 102, "zero-point_change_eV": 0.02, "prefactor_THz": {"100 °C": 0.2, "250 °C": 0.23, "400 °C": 0.24}}], "rates": {"100 °C": {"prefactor_THz": 0.14, "log10_of_the_rate_per_second": {"r²SCAN": 6.8, "HSE06": 8.8, "DD-PBE0": 8.9, "HISS": 10.2, "HSE06, relaxed": 8.9}, "range_in_decades": 3.4}, "250 °C": {"prefactor_THz": 0.19, "log10_of_the_rate_per_second": {"r²SCAN": 8.1, "HSE06": 9.5, "DD-PBE0": 9.6, "HSE06, relaxed": 9.6}, "range_in_decades": 1.5}, "400 °C": {"prefactor_THz": 0.22, "log10_of_the_rate_per_second": {"r²SCAN": 8.9, "HSE06": 9.9, "DD-PBE0": 9.9, "HSE06, relaxed": 9.9}, "range_in_decades": 1.1}}, "notes": ["At the end, relaxing in HSE06 led to another structure, with a move of 0.5 Å, so that has no value.", "No rate is given where the highest saddle counted, with its zero-point energy, is under 2kT, or where it would pass kT/h, as the theory then fails.", "Its rates count the other saddle given too, while the barrier and the prefactor beside them are those of r²SCAN's highest alone. A height over it is from single points at both saddles, as the search left them, with spin tested only at a narrow gap. Relaxed HSE06 takes HSE06's."]}, {"hop": "the vacancy moves", "saddles_on_the_way": 1, "film's_change": {"furthest_move": "O by 1.84 Å", "move_over_0.5_Å": "3 O", "bonds_broken": "3 Sn–O", "bonds_made": "3 Sn–O"}, "saddle": {"its_unstable_mode_moves_most": "O", "moving_O's_metals": "Sn at 1.94 Å (6 O), Sn at 2.01 Å (5 O)", "atoms_within_3.5_Å_of_the_moving_O_xyz": "O 0.00 0.00 0.00; Sn 1.78 -0.28 -0.71; Sn -0.70 -1.80 0.56; O 1.73 1.74 0.06; O -1.78 -0.59 1.68; O -1.57 -1.65 -1.28; O 1.35 -2.24 0.65; Sn 1.20 1.56 2.04; Sn -1.85 0.49 -2.14; O -2.32 1.68 -0.61; O 1.51 -1.89 -1.92; Sn -2.28 1.61 1.40; O -0.68 1.83 2.52; O 2.07 0.65 -2.41; O -0.47 2.22 -2.33; O 1.19 -0.17 3.14", "imaginary_wavenumber_cm⁻¹": 107}, "end": {"metals_about_the_emptied_site": "Sn3"}, "end_over_the_start_eV": {"r²SCAN": 0.78, "HSE06": 0.82, "DD-PBE0": 0.82, "HISS": 0.91}, "barrier_eV": {"r²SCAN": 0.98, "HSE06": 1.12, "DD-PBE0": 1.13, "HISS": 1.37, "HSE06, relaxed": 1.1}, "barrier's_range_across_methods": {"eV": 0.39, "percent_of_their_mean": 34}, "zero-point_change_eV": -0.04, "rates": {"100 °C": {"prefactor_THz": 14.0, "log10_of_the_rate_per_second": {"r²SCAN": -0.1, "HSE06": -2.0, "DD-PBE0": -2.2, "HISS": -5.4, "HSE06, relaxed": -1.7}, "range_in_decades": 5.3}, "250 °C": {"prefactor_THz": 12.0, "log10_of_the_rate_per_second": {"r²SCAN": 3.6, "HSE06": 2.3, "DD-PBE0": 2.2, "HISS": -0.1, "HSE06, relaxed": 2.5}, "range_in_decades": 3.8}, "400 °C": {"prefactor_THz": 11.0, "log10_of_the_rate_per_second": {"r²SCAN": 5.7, "HSE06": 4.7, "DD-PBE0": 4.6, "HISS": 2.8, "HSE06, relaxed": 4.8}, "range_in_decades": 2.9}}, "notes": ["At the end, relaxing in HSE06 led to another structure, with a move of 0.9 Å, so that has no value."]}, {"hop": "the vacancy moves", "saddles_on_the_way": 2, "film's_change": {"furthest_move": "O by 2.07 Å", "move_over_0.5_Å": "4 O and 2 Sn", "bonds_broken": "4 Sn–O", "bonds_made": "5 Sn–O"}, "saddle": {"its_unstable_mode_moves_most": "O", "moving_O's_metals": "Sn at 2.13 Å (7 O), Sn at 2.25 Å (6 O), Sn at 2.32 Å (6 O), Sn at 2.35 Å (6 O)", "atoms_within_3.5_Å_of_the_moving_O_xyz": "O 0.00 0.00 0.00; Sn -1.40 1.23 -1.05; Sn 1.24 1.18 1.46; Sn 1.00 -0.69 -1.98; Sn -1.20 -1.93 0.57; O -2.43 -0.48 -0.16; O 0.37 2.53 -0.17; O 1.59 -0.68 2.04; O 0.21 -2.57 -0.82; O 0.40 1.10 -2.48; O 2.53 -1.17 -0.88; O -0.61 -1.49 -2.98", "imaginary_wavenumber_cm⁻¹": 57}, "end": {"metals_about_the_emptied_site": "Sn3"}, "end_over_the_start_eV": {"r²SCAN": 0.99, "HSE06": 1.0, "DD-PBE0": 1.0, "HISS": 1.03, "HSE06, relaxed": 0.98}, "barrier_eV": {"r²SCAN": 1.18, "HSE06": 1.26, "DD-PBE0": 1.27, "HISS": 1.37, "HSE06, relaxed": 1.24}, "barrier's_range_across_methods": {"eV": 0.19, "percent_of_their_mean": 15}, "zero-point_change_eV": -0.03, "rates": {"100 °C": {"prefactor_THz": 7.8, "log10_of_the_rate_per_second": {"r²SCAN": -3.1, "HSE06": -4.1, "DD-PBE0": -4.2, "HISS": -5.7, "HSE06, relaxed": -3.8}, "range_in_decades": 2.6}, "250 °C": {"prefactor_THz": 7.3, "log10_of_the_rate_per_second": {"r²SCAN": 1.5, "HSE06": 0.7, "DD-PBE0": 0.7, "HISS": -0.4, "HSE06, relaxed": 0.9}, "range_in_decades": 1.9}, "400 °C": {"prefactor_THz": 7.1, "log10_of_the_rate_per_second": {"r²SCAN": 4.0, "HSE06": 3.4, "DD-PBE0": 3.4, "HISS": 2.6, "HSE06, relaxed": 3.6}, "range_in_decades": 1.5}}}]}, {"charge": "0", "start": {"vacant_O_site_in_the_perfect_film": {"its_metals_(and_how_many_O_each_has)": "Sn at 1.90 Å (5 O), Sn at 1.94 Å (5 O)", "Bader_charge_e": -1.27, "electron's_potential_energy_over_the_mean_at_O_eV": 0.63}, "trapped_electrons": {"of_the_highest_filled_level": "Sn with 4 O has 12% (and gains 0.57 e), Sn with 3 O has 11% (and gains 0.64 e)", "closest_of_those_metals": "Sn–Sn at 2.85 Å, against 3.67 in the perfect film"}}, "search": "13 relaxations at neighbouring places, 16 NEBs and 21 saddles", "ionising": "It can give electrons to the conduction band. In r²SCAN the lowest such way found has its top 0.63 eV over the start. That is only an upper bound, and has no rate, since the band lies well over its true edge at this k-point. That way is lower than any hop that was found at this charge, so in r²SCAN it would probably ionise first.", "hops": [{"hop": "the vacancy moves", "saddles_on_the_way": 2, "film's_change": {"furthest_move": "O by 2.62 Å", "move_over_0.5_Å": "4 O and 2 Sn", "bonds_broken": "6 Sn–O", "bonds_made": "6 Sn–O"}, "saddle": {"its_unstable_mode_moves_most": "O", "moving_O's_metals": "Sn at 2.16 Å (5 O), Sn at 2.27 Å (5 O), Sn at 2.29 Å (5 O)", "atoms_within_3.5_Å_of_the_moving_O_xyz": "O 0.00 0.00 0.00; Sn 0.89 -0.06 -1.96; Sn 0.97 0.66 1.94; Sn 0.40 -2.18 0.57; O 1.45 -1.87 -1.11; O 2.06 1.48 -1.12; O -0.38 3.05 0.25; O -1.56 -2.64 0.44; O -0.73 1.58 2.59; Sn -1.85 2.37 -1.05; O -2.99 1.29 0.33; O 2.98 0.37 1.50; O -2.36 -0.66 2.41", "imaginary_wavenumber_cm⁻¹": 259}, "end": {"trapped_electrons": {"of_the_highest_filled_level": "Sn with 3 O has 31% (and gains 1.02 e)"}, "metals_about_the_emptied_site": "Sn2"}, "end_over_the_start_eV": {"r²SCAN": 0.36, "HSE06": 0.39, "DD-PBE0": 0.4, "HISS": 0.53, "HSE06, relaxed": 0.4}, "barrier_eV": {"r²SCAN": 1.94, "HSE06": 2.29, "DD-PBE0": 2.38, "HISS": 2.97, "HSE06, relaxed": 2.3}, "barrier's_range_across_methods": {"eV": 1.03, "percent_of_their_mean": 43}, "zero-point_change_eV": -0.13, "rates": {"100 °C": {"prefactor_THz": 1900.0, "log10_of_the_rate_per_second": {"HSE06": -15.7, "DD-PBE0": -16.8, "HISS": -24.8, "HSE06, relaxed": -15.8}, "range_in_decades": 9.2}, "250 °C": {"prefactor_THz": 1100.0, "log10_of_the_rate_per_second": {"HSE06": -7.0, "DD-PBE0": -7.8, "HISS": -13.6, "HSE06, relaxed": -7.1}, "range_in_decades": 6.5}, "400 °C": {"prefactor_THz": 910.0, "log10_of_the_rate_per_second": {"HSE06": -2.2, "DD-PBE0": -2.8, "HISS": -7.3, "HSE06, relaxed": -2.3}, "range_in_decades": 5.1}}, "notes": ["At the saddle, in r²SCAN, the highest filled level lies over the conduction edge or within 0.3 eV of it, so in a larger cell the band may take its electrons."]}], "notes": ["The search went on past any minimum in which its electrons stayed on the same two metals, or in the same lone pair of a Sn, Sb or Ge, and counted that as its own site."]}], "note_on_the_runs": "A run of rough relaxations has up to four, with the time of all and the steps of the longest.", "run_times": ["rough r²SCAN relaxations of a search, in our DFT code, 12 runs (155 atoms): 101 to 892 s each on 4 vCPUs (AMD EPYC).", "rough r²SCAN bands, with their saddles and descents, in our DFT code, 46 runs (155 atoms): 248 to 5,719 s each on 4 vCPUs (AMD EPYC, AMD EPYC 9755, Intel Xeon).", "r²SCAN saddle search and single point, in our DFT code, 5 runs (155 atoms): 179 to 715 s each on 8 vCPUs (AMD EPYC, AMD EPYC 9755, Intel Xeon).", "single points in HSE06, DD-PBE0, HISS, with the search for lower states, in our DFT code, 8 runs (155 atoms): 35 to 112 s each on one H100.", "HSE06 saddle search and single point, in our DFT code, 4 runs (155 atoms): 27 to 74 s each on one H100.", "r²SCAN relaxation and single point, in our DFT code, 4 runs (155 atoms): 253 to 407 s each on 8 vCPUs (AMD EPYC, AMD EPYC 9755, Intel Xeon).", "HSE06 relaxation and single point, in our DFT code, 4 runs (155 atoms): 19 to 45 s each on one H100.", "the whole cell's rough r²SCAN force constants, by finite differences, in our DFT code, 7 runs (155 atoms): 135 to 156 s each on one H100.", "single points in r²SCAN, HSE06, DD-PBE0, HISS, with the search for lower states, in our DFT code, 2 runs (155 atoms): 39 to 40 s each on one H100."]}